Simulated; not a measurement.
{"step": "Mo(CO)2* → Mo(CO)* + CO*", "face": "tetragonal MoSi₂(112)", "method": "r²SCAN+rVV10 single points in two plane-wave PAW programs, our DFT code and VASP 6.6.1 (at 600 eV, mostly on its GW or hard potentials, with real-space projectors and from a rough start in RPBE), on a saddle and the minima on its two sides, as rev-vdW-DF2 made them from a learned potential's path. They share the slab of 84 atoms, the k-mesh and the smearing. Both values are without spin, so that they can be compared. rev-vdW-DF2 found no moment at the saddle, though r²SCAN may have a lower, magnetic state. The minima needn't be the lowest states of the reactants and products, and a star marks what is adsorbed. This tests the programs, and says nothing of the functional's own error.", "bonded": {"before": "Mo to 2 Mo and 5 Si", "top": "Mo to 2 Mo and 5 Si; C to 1 Si", "after": "Mo to 2 Mo and 5 Si; C to 2 Si"}, "top_above_the_minimum_before_it_eV": {"our DFT code": 1.602, "VASP": 1.6, "difference": "0.002 eV, 0.1% of their mean size"}, "top_above_the_minimum_after_it_eV": {"our DFT code": 0.229, "VASP": 0.235, "difference": "0.006 eV, 2.6% of their mean size"}, "run_times": ["r²SCAN+rVV10 single point on a slab in our DFT code, with a search for lower electronic states, 3 runs (89 atoms): 119 to 159 s each on 16 vCPUs (AMD EPYC)."]}